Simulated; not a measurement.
{"material": "Fm-3m ZrO₂(111) on R-3m GeSb₂Te₄(0001)", "family": "junctions of semiconductors and insulators", "design": {"substrate": "GeSb2Te4", "film": "ZrO2 Fm-3m", "fit": 1}, "method": "One abrupt interface between two stoichiometric slabs in vacuum, at 0 K, with the film strained to the substrate. Indices are on the axes of each space group's standard setting. Each crystal was relaxed beforehand in r²SCAN+rVV10 in VASP. The learned potential PET-MAD ranked its faces and endings, and with D3 chose the arrangement, and but for magnetic metals and some other magnets set the film's thinning and inner displacements and each slab's far face, which DFT holds as they are. r²SCAN+rVV10 in our DFT code (PAW, 480 eV, dipole correction) relaxed up to 6 Å on each side of the interface, and the same atoms of each slab alone, for up to three pairs of endings. The values are those of the pair with the highest work of separation less the cost of its two cuts, which is the potential's less what the bare slabs gain in DFT. Band edges are those of the unstrained bulk crystals in HSE06, plus any spin–orbit shift, lined up by the atoms' potentials in each slab's middle, and followed to the interface along any field there. The spin–orbit shifts of GeSb₂Te₄ are HSE06's own, on that build. They're how far the whole zone's edges move, against the mean potential, when the coupling is turned on. The spin–orbit shifts of ZrO₂ are from r²SCAN in VASP.", "check_against_measurements": {"summary": "The valence offsets were compared with published measurements on 103 pairs, whatever face was measured, and the conduction offsets on 40, many of them derived from measured gaps. They were 0.91 and 0.93 eV off (root mean square). Half of the valence offsets were within 0.38 eV, but 19 missed by over 1 eV, and the worst by 3.9 eV. Sorted afterwards, those with a face that is said to be made neutral by a partly filled plane, or with a warning of a field, did no better than predicting no change, and those with a gap of over 6 eV were about 1.2 eV off. The work and the dipole are unchecked. About a fifth of the library was added after this comparison: most of its magnets, ordered alloys and semimetals, every crystal of over 24 atoms, and those with Pr, Nd or a noble gas.", "properties": {"valence offset": {"bar": "missed, with a mean error in a change of 0.92 eV, against a bar of 0.35 and 1.76 for predicting no change", "least_change_taken_as_resolved": "0.95 eV"}, "conduction offset": {"bar": "missed, with a mean error in a change of 0.70 eV, against a bar of 0.35 and 1.42 for predicting no change", "least_change_taken_as_resolved": "0.95 eV"}}}, "known_limit": "Our DFT code often warns that a k-mesh, which is shifted off Γ, lacks the crystal's symmetry. For 107 bulk crystals with that warning, the HSE06 gaps were within 0.1 eV of VASP's. Its effect on the slabs is untested.", "warnings": ["GeSb₂Te₄ is a small ordered cell, which stands for a crystal whose mixed atoms are usually disordered. Its gap and band edges may differ from a random one's by a few tenths of an eV.", "Nothing tests how far the two crystals would react in time, or whether this interface could be grown. Other faces, endings or oxygen contents can give very different values."], "caution": "Some of these results are doubtful; see the notes after them.", "substrate": {"formula": "GeSb2Te4", "space_group": "R-3m", "lattice_lengths_A": [4.26, 4.26, 41.25], "face": "(0001)", "cells_in_the_ending": 1, "outer_planes_before_relaxing": "Te, Sb at 1.7 Å", "on_the_relaxed_bare_face": "each element's outermost atom lies at a depth of 0.0 Å for Te, 1.7 Å for Sb and 5.4 Å for Ge", "hse06_gap_eV": 0.12, "r2scan_rvv10_gap_without_spin_orbit_coupling_eV": 0.31, "spin_orbit_coupling_included": true, "bare_ionisation_energy_eV": 4.57, "bare_electron_affinity_eV": 4.44}, "film": {"formula": "ZrO2", "space_group": "Fm-3m", "lattice_lengths_A": [5.081, 5.081, 5.081], "face": "(111)", "cells_in_the_ending": 1, "outer_planes_before_relaxing": "O, Zr at 0.7 Å, O at 1.5 Å, O at 2.9 Å", "on_the_relaxed_bare_face": "each element's outermost atom lies at a depth of 0.0 Å for O and 0.9 Å for Zr", "note": "The lattice lengths are the unstrained crystal's, and the bare levels the strained film's.", "hse06_gap_eV": 5.0, "r2scan_rvv10_gap_without_spin_orbit_coupling_eV": 3.89, "spin_orbit_coupling_included": true, "bare_ionisation_energy_eV": 7.75, "bare_electron_affinity_eV": 2.75}, "fit": "4 cells of ZrO₂(111) on 3 of GeSb₂Te₄(0001), with [1-10] along [10-10], in 47.1 Å² and 126 atoms; the film is strained by +2.7% and +2.7% in the plane and −2.6% along its normal", "values": {"valence_offset_eV": -2.97, "conduction_offset_eV": 1.9, "work_of_separation_J_per_m2": 0.36, "shortest_distance_across_A": 2.96, "interface_dipole_eV": 0.21, "alignment": "straddling (type I), with the lower conduction edge in GeSb₂Te₄ and the higher valence edge in GeSb₂Te₄"}, "standard_errors": {}, "definitions": {"valence_offset_eV": "The film's valence edge less the substrate's.", "conduction_offset_eV": "The film's conduction edge less the substrate's.", "work_of_separation_J_per_m2": "The energy to part the interface into two relaxed slabs, with the film still strained.", "shortest_distance_across_A": "The shortest distance between an atom of the substrate and one of the film.", "interface_dipole_eV": "How far joining raises the film's levels against the substrate's, from where a common vacuum level puts them."}, "search": ["the learned potential PET-MAD, with D3's dispersion, relaxed 32 placings, and has a work of separation of 0.38 J/m² for this one", "GeSb₂Te₄ ends, before relaxing and in one cell of its face, in Te, Sb at 1.7 Å", "ZrO₂ ends, before relaxing and in one cell of its face, in O, Zr at 0.7 Å, O at 1.5 Å, O at 2.9 Å"], "other_endings": [], "bonding": "shortest distance across 2.96 Å (O–Te, the film's atom first); contacts within 1.17 times their covalent radii and 0.7 Å of both atoms' shortest: Zr–Te 2.1 per nm² at 3.49 Å", "structure": {"cell_A": [[0.0, 7.378, 0.0], [-6.39, -3.689, 0.0], [0.0, 0.0, 60.48]], "symbols": "Te Sb Te Ge Te Sb Te Te Sb Te Ge Te Sb Te Te Sb Te Ge Te Sb Te Te Sb Te Ge Te Sb Te Te Sb Te Ge Te Sb Te Te Sb Te Ge Te Sb Te O Zr O O Zr O O Zr O O Zr O O Zr O O Zr O O Zr O O Zr O O Zr O O Zr O O Zr O O Zr O O Zr O O Zr O O Zr O O Zr O O Zr O O Zr O O Zr O O Zr O O Zr O O Zr O O Zr O O Zr O O Zr O O Zr O O Zr O O Zr O", "substrate_atoms": 42, "positions_from_the_learned_potential_A": [[-4.26, 2.46, 7.39], [-2.12, 1.23, 9.09], [-4.26, 0.0, 11.1], [-4.26, 2.46, 12.75], [-2.13, 1.23, 14.44], [-2.13, 3.69, 16.45], [-4.26, 2.46, 18.15], [-2.13, 1.23, 21.11], [-4.26, 0.0, 22.81], [-4.26, 2.46, 24.81], [-2.13, 1.23, 26.5], [-2.15, 3.72, 28.14], [-4.27, 2.46, 30.17], [-2.1, 1.32, 31.78], [-6.39, -1.23, 7.39], [-4.25, 4.92, 9.09], [-6.39, -3.69, 11.1], [-6.39, -1.23, 12.75], [-4.26, 4.92, 14.44], [-4.26, -0.0, 16.45], [-6.39, -1.23, 18.15], [-4.26, -2.46, 21.11], [-6.39, -3.69, 22.81], [-6.39, -1.23, 24.81], [-4.26, -2.46, 26.5], [-4.2, 0.01, 28.16], [-6.36, -1.21, 30.18], [-4.36, -2.45, 31.89], [-2.13, 6.15, 7.39], [-6.38, 1.23, 9.09], [-2.13, 3.69, 11.1], [-2.13, 6.15, 12.75], [-0.0, 4.92, 14.44], [-0.0, 7.38, 16.45], [-2.13, 6.15, 18.15], [-0.0, 4.92, 21.11], [-2.13, 3.69, 22.81], [-2.13, -1.23, 24.81], [-0.0, 4.92, 26.5], [-0.05, 7.34, 28.13], [-2.12, 6.14, 30.15], [-6.32, 1.15, 31.88], [-1.15, 4.27, 53.09], [-2.22, 2.42, 52.36], [-0.08, 2.43, 51.66], [-2.21, 2.43, 50.26], [-0.09, 2.43, 49.55], [-1.15, 4.27, 48.86], [-0.08, 2.43, 47.39], [-1.15, 4.27, 46.69], [-2.21, 2.43, 46.0], [-1.15, 4.27, 44.53], [-2.21, 2.43, 43.84], [-0.08, 2.43, 43.14], [-2.21, 2.43, 41.67], [-0.08, 2.43, 40.98], [-1.15, 4.27, 40.28], [-0.23, 2.42, 38.75], [-1.21, 4.26, 38.12], [-2.38, 2.69, 37.13], [-0.77, 4.74, 36.11], [-2.33, 2.37, 35.13], [-0.26, 2.49, 34.65], [-1.15, 0.58, 53.09], [-2.22, -1.27, 52.36], [-0.08, 6.12, 51.66], [-2.21, -1.26, 50.26], [-0.09, 6.12, 49.55], [-1.15, 0.58, 48.86], [-0.08, 6.12, 47.39], [-1.15, 0.58, 46.69], [-2.21, -1.26, 46.0], [-1.15, 0.58, 44.53], [-2.21, -1.26, 43.84], [-0.08, 6.12, 43.14], [-2.21, -1.26, 41.67], [-0.08, 6.12, 40.98], [-1.15, 0.58, 40.28], [-0.11, 6.07, 38.75], [-1.15, 0.48, 38.21], [-2.38, -1.27, 37.44], [-1.2, 0.59, 36.15], [-2.17, 6.06, 35.26], [-0.51, 6.68, 34.15], [-4.34, 2.43, 53.09], [-5.41, 0.57, 52.36], [-3.28, 0.58, 51.66], [-5.41, 0.58, 50.26], [-3.29, 0.58, 49.55], [-4.34, 2.43, 48.86], [-3.28, 0.58, 47.39], [-4.34, 2.43, 46.69], [-5.41, 0.58, 46.0], [-4.34, 2.43, 44.53], [-5.4, 0.58, 43.84], [-3.28, 0.58, 43.14], [-5.41, 0.58, 41.67], [-3.28, 0.58, 40.98], [-4.34, 2.43, 40.28], [-3.14, 0.76, 38.83], [-4.31, 2.41, 38.07], [-5.15, 0.45, 37.44], [-4.64, 2.45, 35.8], [-5.31, 0.37, 35.37], [-3.32, 0.57, 34.6], [-4.34, -1.26, 53.09], [-5.41, -3.12, 52.36], [-3.28, 4.27, 51.66], [-5.41, -3.11, 50.26], [-3.29, 4.27, 49.55], [-4.34, -1.26, 48.86], [-3.28, 4.27, 47.39], [-4.34, -1.26, 46.69], [-5.41, -3.11, 46.0], [-4.34, -1.26, 44.53], [-5.4, -3.11, 43.84], [-3.28, 4.27, 43.14], [-5.41, -3.11, 41.67], [-3.28, 4.27, 40.98], [-4.34, -1.26, 40.28], [-3.25, 4.22, 38.86], [-4.36, -1.39, 38.1], [-5.39, 4.27, 37.47], [-4.39, -1.44, 35.84], [-5.75, -3.15, 35.3], [-2.8, 4.22, 34.47]], "relaxed_positions_A": [[-4.26, 2.46, 7.39], [-2.12, 1.23, 9.09], [-4.26, 0.0, 11.1], [-4.26, 2.46, 12.75], [-2.13, 1.23, 14.44], [-2.13, 3.69, 16.45], [-4.26, 2.46, 18.15], [-2.13, 1.23, 21.11], [-4.26, 0.0, 22.81], [-4.26, 2.46, 24.81], [-2.13, 1.23, 26.5], [-2.16, 3.72, 28.17], [-4.25, 2.46, 30.22], [-2.09, 1.3, 31.83], [-6.39, -1.23, 7.39], [-4.25, 4.92, 9.09], [-6.39, -3.69, 11.1], [-6.39, -1.23, 12.75], [-4.26, 4.92, 14.44], [-4.26, 0.0, 16.45], [-6.39, -1.23, 18.15], [-4.26, -2.46, 21.11], [-6.39, -3.69, 22.81], [-6.39, -1.23, 24.81], [-4.26, -2.46, 26.5], [-4.21, 0.01, 28.19], [-6.35, -1.2, 30.22], [-4.34, -2.44, 31.91], [-2.13, 6.15, 7.39], [-6.38, 1.23, 9.09], [-2.13, 3.69, 11.1], [-2.13, 6.15, 12.75], [0.0, 4.92, 14.44], [0.0, 7.38, 16.45], [-2.13, 6.15, 18.15], [0.0, 4.92, 21.11], [-2.13, 3.69, 22.81], [-2.13, -1.23, 24.81], [0.0, 4.92, 26.5], [-0.03, 7.34, 28.17], [-2.12, 6.15, 30.13], [-6.33, 1.16, 31.92], [-1.15, 4.27, 53.1], [-2.22, 2.41, 52.37], [-0.08, 2.42, 51.67], [-2.21, 2.42, 50.27], [-0.09, 2.42, 49.56], [-1.15, 4.27, 48.87], [-0.08, 2.42, 47.4], [-1.15, 4.27, 46.7], [-2.21, 2.42, 46.01], [-1.15, 4.27, 44.54], [-2.21, 2.42, 43.85], [-0.08, 2.42, 43.15], [-2.21, 2.42, 41.68], [-0.08, 2.42, 40.99], [-1.15, 4.27, 40.29], [-0.22, 2.41, 38.77], [-1.2, 4.26, 38.11], [-2.36, 2.66, 37.16], [-0.78, 4.73, 36.11], [-2.33, 2.37, 35.15], [-0.26, 2.48, 34.68], [-1.15, 0.58, 53.1], [-2.22, -1.28, 52.37], [-0.08, 6.11, 51.67], [-2.21, -1.27, 50.27], [-0.09, 6.11, 49.56], [-1.15, 0.58, 48.87], [-0.08, 6.11, 47.4], [-1.15, 0.58, 46.7], [-2.21, -1.27, 46.01], [-1.15, 0.58, 44.54], [-2.21, -1.27, 43.85], [-0.08, 6.11, 43.15], [-2.21, -1.27, 41.68], [-0.08, 6.11, 40.99], [-1.15, 0.58, 40.29], [-0.12, 6.08, 38.77], [-1.15, 0.5, 38.21], [-2.38, -1.28, 37.46], [-1.19, 0.57, 36.16], [-2.18, 6.07, 35.27], [-0.5, 6.67, 34.18], [-4.34, 2.42, 53.1], [-5.41, 0.57, 52.37], [-3.28, 0.58, 51.67], [-5.41, 0.58, 50.27], [-3.29, 0.58, 49.56], [-4.34, 2.42, 48.87], [-3.28, 0.58, 47.4], [-4.34, 2.42, 46.7], [-5.41, 0.58, 46.01], [-4.34, 2.42, 44.54], [-5.41, 0.58, 43.85], [-3.28, 0.58, 43.15], [-5.41, 0.58, 41.68], [-3.28, 0.58, 40.99], [-4.34, 2.42, 40.29], [-3.15, 0.74, 38.85], [-4.32, 2.41, 38.07], [-5.19, 0.45, 37.47], [-4.65, 2.44, 35.84], [-5.32, 0.37, 35.38], [-3.32, 0.56, 34.64], [-4.34, -1.27, 53.1], [-5.41, -3.12, 52.37], [-3.28, 4.27, 51.67], [-5.41, -3.11, 50.27], [-3.29, 4.27, 49.56], [-4.34, -1.27, 48.87], [-3.28, 4.27, 47.4], [-4.34, -1.27, 46.7], [-5.41, -3.11, 46.01], [-4.34, -1.27, 44.54], [-5.41, -3.11, 43.85], [-3.28, 4.27, 43.15], [-5.41, -3.11, 41.68], [-3.28, 4.27, 40.99], [-4.34, -1.27, 40.29], [-3.25, 4.21, 38.87], [-4.36, -1.39, 38.1], [-5.38, 4.26, 37.49], [-4.39, -1.43, 35.87], [-5.74, -3.15, 35.31], [-2.83, 4.21, 34.53]], "largest_force_eV_per_A": 0.018}, "notes_on_the_results": {"warnings": ["Spin–orbit coupling may close or invert GeSb₂Te₄'s gap, so its edges may be out by a few tenths of an eV.", "The comparison with measurements had no search of the whole zone, and took every spin–orbit shift from r²SCAN, so it doesn't test how the edges of GeSb₂Te₄ are found here."]}, "run_times": ["structure search with the learned potential PET-MAD and D3 (126 atoms): 432 s on 16 vCPUs (AMD EPYC).", "r²SCAN+rVV10 potentials and edges of a bulk crystal in our DFT code, 2 runs (3 to 7 atoms): 3 to 18 s each on 16 vCPUs (AMD EPYC, Intel Xeon).", "HSE06 band edges of a bulk crystal in our DFT code, 2 runs (3 to 7 atoms): 7 to 31 s each on 16 vCPUs (AMD EPYC, Intel Xeon).", "r²SCAN+rVV10 relaxation of a slab in our DFT code, 3 runs (42 to 126 atoms): 52 to 1,257 s each on 16 vCPUs (AMD EPYC).", "r²SCAN+rVV10 single point of a slab in our DFT code, 3 runs (42 to 126 atoms): 41 to 225 s each on 16 vCPUs (AMD EPYC).", "HSE06 band edges of GeSb₂Te₄, at listed points and over the zone, in our DFT code (7 atoms): 35 s on 16 vCPUs (Intel Xeon).", "HSE06 band edges of GeSb₂Te₄ over the zone, without and with spin–orbit coupling, each started from r²SCAN, in our DFT code (7 atoms): 131 s on 16 vCPUs (Intel Xeon).", "HSE06 band edges of ZrO₂, at listed points and over the zone, in our DFT code (3 atoms): 10 s on 16 vCPUs (Intel Xeon)."]}